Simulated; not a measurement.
{"material": "amorphous Si₇₇Al₂₃ oxynitride with 40% N", "family": "silicate, aluminate and oxynitride glasses", "design": {"Al": 23, "Mg": 0, "Sr": 0, "La": 0, "Y": 0, "Sc": 0, "Ta": 0, "Ti": 0, "nitrogen": 40}, "nominal_atomic_percent": {"Si": 29.95, "Al": 8.95, "O": 36.66, "N": 24.44}, "method": "One small cell of this glass, which a learned potential quenched from the melt. r²SCAN in the DFT code relaxed the atoms without spin, in a cell whose volume the potential had set, and HSE06 was run on the result. A gap lies between a cell's highest filled and lowest empty levels at Γ, so tail and defect states count. The formation energy is from the elements' crystals and O₂ and N₂ molecules, with no correction. The quench is many orders of magnitude faster than any real melt's, and the glass has no hydrogen or pores, so a deposited film may be denser or lighter. This composition may crystallise, unmix or lose nitrogen when it is really melted.", "check_against_measurements": "None of these values has been checked against measurements.", "atoms_in_the_cell": {"Al": 7, "N": 19, "O": 30, "Si": 24}, "shows_crystalline_order": false, "formation_energy_ev_per_atom": -2.125, "r2scan_gap_ev": 3.666, "hse06_gap_ev": 4.633, "relaxation": {"converged": true, "steps": 5, "energy_change_ev": -0.107, "largest_force_left_ev_per_angstrom": 0.042}, "structure_from_the_learned_potential": {"cubic_cell_side_angstrom": 9.951, "positions_angstrom": {"Al": [[8.231, 6.982, 7.461], [3.817, 9.779, 1.419], [5.234, 8.22, 4.2], [1.306, 5.728, 7.224], [0.401, 0.844, 4.805], [7.755, 4.067, 0.874], [9.883, 2.036, 0.064]], "N": [[0.328, 1.772, 6.626], [9.944, 7.342, 6.738], [1.919, 7.434, 4.817], [3.937, 3.651, 8.862], [2.978, 8.577, 0.293], [7.297, 2.901, 2.217], [1.584, 2.043, 9.223], [0.866, 6.426, 0.751], [1.966, 9.706, 7.65], [2.319, 3.944, 1.162], [5.467, 4.022, 6.917], [4.016, 9.058, 3.092], [4.665, 8.517, 8.123], [6.75, 3.342, 9.398], [6.833, 4.635, 4.336], [8.277, 3.454, 6.497], [6.677, 7.359, 3.386], [5.779, 9.477, 5.523], [7.055, 8.247, 7.95]], "O": [[7.28, 5.594, 1.472], [9.217, 1.183, 1.401], [5.869, 2.193, 4.418], [9.564, 3.814, 0.493], [9.908, 2.515, 4.276], [1.972, 0.328, 4.317], [3.358, 6.305, 1.771], [1.22, 4.759, 8.629], [3.753, 1.48, 0.84], [7.396, 6.046, 6.146], [2.891, 2.41, 6.787], [0.623, 4.745, 5.897], [2.998, 5.191, 6.485], [7.345, 0.402, 3.308], [4.766, 3.971, 2.556], [2.776, 4.938, 3.878], [5.958, 7.801, 0.645], [9.683, 9.16, 4.79], [8.521, 1.572, 8.668], [6.77, 0.791, 0.654], [9.109, 6.569, 4.267], [4.481, 6.821, 4.974], [5.681, 5.903, 8.862], [8.695, 6.292, 9.013], [1.544, 8.344, 2.437], [9.949, 8.572, 9.171], [6.095, 0.908, 7.984], [2.124, 7.302, 8.044], [7.867, 0.94, 5.903], [8.48, 7.873, 1.281]], "Si": [[7.054, 7.17, 1.725], [6.66, 0.778, 4.763], [1.023, 4.77, 0.269], [6.145, 3.434, 3.317], [2.44, 8.844, 3.744], [7.704, 1.282, 1.97], [5.926, 9.338, 7.233], [9.841, 3.377, 5.639], [0.836, 8.404, 7.788], [6.885, 4.375, 6.027], [3.055, 6.118, 4.982], [2.983, 2.719, 0.077], [5.541, 4.278, 8.684], [9.44, 7.277, 0.131], [5.849, 7.535, 8.974], [2.214, 7.396, 1.282], [3.33, 4.752, 2.339], [7.499, 6.23, 4.344], [6.848, 1.644, 9.225], [1.761, 1.489, 7.616], [0.18, 7.631, 5.009], [8.587, 1.862, 7.014], [3.749, 3.764, 7.131], [3.075, 8.634, 8.564]]}}, "structure_relaxed_by_dft": {"cubic_cell_side_angstrom": 9.951, "positions_angstrom": {"Al": [[8.24, 6.972, 7.46], [3.787, 9.805, 1.444], [5.233, 8.226, 4.193], [1.303, 5.711, 7.206], [0.387, 0.831, 4.779], [7.761, 4.078, 0.876], [9.901, 2.029, 0.076]], "N": [[0.319, 1.779, 6.613], [0.009, 7.297, 6.746], [1.935, 7.441, 4.812], [3.941, 3.646, 8.855], [2.96, 8.59, 0.32], [7.305, 2.905, 2.214], [1.595, 2.023, 9.22], [0.851, 6.435, 0.74], [1.977, 9.699, 7.642], [2.32, 3.948, 1.157], [5.463, 4.033, 6.911], [4.005, 9.046, 3.091], [4.672, 8.526, 8.142], [6.73, 3.337, 9.42], [6.826, 4.655, 4.32], [8.27, 3.443, 6.468], [6.688, 7.379, 3.387], [5.765, 9.495, 5.518], [7.057, 8.233, 7.931]], "O": [[7.316, 5.606, 1.486], [9.227, 1.175, 1.407], [5.895, 2.227, 4.432], [9.571, 3.807, 0.486], [9.878, 2.492, 4.254], [1.963, 0.347, 4.294], [3.326, 6.31, 1.804], [1.216, 4.756, 8.623], [3.776, 1.499, 0.833], [7.407, 6.036, 6.135], [2.885, 2.41, 6.777], [0.631, 4.711, 5.885], [2.999, 5.205, 6.485], [7.347, 0.42, 3.319], [4.776, 3.998, 2.524], [2.813, 4.924, 3.896], [5.967, 7.788, 0.648], [9.674, 9.146, 4.842], [8.502, 1.56, 8.663], [6.789, 0.787, 0.655], [9.117, 6.57, 4.262], [4.502, 6.822, 4.984], [5.693, 5.895, 8.867], [8.667, 6.278, 9.024], [1.514, 8.363, 2.452], [9.941, 8.56, 9.147], [6.071, 0.909, 7.992], [2.13, 7.304, 8.076], [7.859, 0.92, 5.928], [8.477, 7.893, 1.272]], "Si": [[7.066, 7.181, 1.732], [6.655, 0.796, 4.775], [1.021, 4.782, 0.266], [6.152, 3.449, 3.298], [2.432, 8.86, 3.739], [7.712, 1.292, 1.975], [5.923, 9.332, 7.226], [9.844, 3.351, 5.62], [0.857, 8.385, 7.786], [6.878, 4.368, 6.004], [3.081, 6.124, 4.972], [2.982, 2.722, 0.077], [5.544, 4.274, 8.676], [9.419, 7.28, 0.118], [5.861, 7.531, 8.977], [2.189, 7.399, 1.311], [3.326, 4.757, 2.346], [7.506, 6.239, 4.34], [6.827, 1.637, 9.23], [1.748, 1.489, 7.597], [0.192, 7.616, 5.017], [8.578, 1.859, 7.018], [3.745, 3.761, 7.132], [3.084, 8.624, 8.594]]}}, "run_times": ["a learned potential's quench at 7 K/ps in LAMMPS, 4 melts to a run, 4 runs (401 atoms): 4,968 to 5,051 s each on 4 vCPUs (AMD EPYC).", "a learned potential's quench of 6 small cells in LAMMPS (77 atoms): 232 s on 4 vCPUs (AMD EPYC).", "r²SCAN relaxation, 6 runs (77 to 80 atoms): 21 to 58 s each on 16 vCPUs (AMD EPYC, Intel Xeon).", "r²SCAN single point, 6 runs (77 to 80 atoms): 4 to 18 s each on 16 vCPUs (AMD EPYC, Intel Xeon).", "HSE06 single point, 6 runs (77 to 80 atoms): 36 to 91 s each on 16 vCPUs (AMD EPYC, Intel Xeon)."]}